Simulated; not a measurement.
{"property": "how strain changes a point defect's energies", "host": "4H-SiC", "formula": "SiC", "defect": "As on a site of Si paired with Be on a site of Si", "symbol": "As_Si–Be_Si", "method": "Plane-wave PAW DFT, in a supercell of 400 sites with one k-point at Γ, Gaussian smearing of 0.01 eV and no symmetry, at 0 K and without vibrations, dispersion or spin–orbit coupling. Each charge starts from its own lowest site, structure and spin, which a search of many sites, rebonded shapes and random moves had found in r²SCAN and HSE06, without strain and with an older build. HSE06 relaxed the atoms to 0.005 eV/Å without strain, and to 0.01 at each strain of the series. DD-r²SCAN and r²SCAN each moved the atoms again, without strain. Each method has its own lattice and elastic constants, and its cutoff's middle is 390 eV in HSE06, 450 eV in DD-r²SCAN and 450 eV in r²SCAN. DD-r²SCAN is a dielectric-dependent global hybrid on r²SCAN, whose 15.1% of exact exchange is the inverse of r²SCAN's optical permittivity. G₀W₀ gives only the slope of the host's gap, on r²SCAN's orbitals and lattice and among 6×6×2 k-points. Each relaxed cell was searched for lower electronic states, with an open shell's net spin held. A strained one starts from the unstrained structure and magnetic order, so another form may come lower under strain. Dipoles come from the stress less the perfect supercell's, averaged over the defect's own symmetry. Charged formation energies have Kumagai and Oba's correction, with r²SCAN's static permittivity and its slope in the strain. Their dipoles take the band edge's own slope, in place of the program's estimated offset.", "known_error": "Against measurements, and as a share of their mean size, HSE06 missed the volumes of 12 dopants in Si, Ge, GaAs and diamond by 20% on average, the pressure shifts of 16 levels in Si, Ge, GaAs and InP by 19%, and the traceless dipoles of 6 defects in Si and diamond by 26%, with every clear sign right. Most of those levels' shifts are largely the band's own. No other host was checked, and so no oxide or nitride.", "definitions": "Strain and stress are positive in tension. The conventional cell's a lies along x and its b in the plane of x and y, and tensors are listed as xx, yy, zz, yz, xz and xy. The elastic dipole is minus the formation energy's slope in the strain, with the atoms' chemical potentials fixed. The relaxation volume is that energy's slope in the pressure, where 1 Å³ is 6.24 meV/GPa. It's the crystal's change of volume at a fixed number of sites. An atom's listed neighbours are only its nearest, and may leave out bonds that are over about a tenth longer. A charged defect's values depend on where its electrons go, and have the Fermi level tied to the valence band's top unless they name the conduction band. Where a strain splits either edge, dipoles and slopes take its mean, while the series takes the highest valence state and the lowest conduction one. Under biaxial strain the crystal is a film on the named plane with a free face, and under uniaxial stress a bar along the named direction with free sides, both by linear elasticity. Slopes are for the printed orientation under each equivalent plane or direction. The series takes at each sign the one that lowers the energy most, as if the defect could turn. Each charge is oriented and turned by itself, so the difference of two charges' printed slopes needn't be a level's. The values hold only for the printed form and its copies under the host's symmetry. Any form on an unlike site or along an unlike bond (basal instead of along c, or the reverse) wasn't strained, though it can lie close in energy and have slopes of the other sign.", "notes": [], "host_crystal": {"space_group": "P6_3mc", "a_b_c_Å": {"HSE06": [3.073, 3.073, 10.056], "DD-r²SCAN": [3.069, 3.069, 10.048], "r²SCAN": [3.078, 3.078, 10.077]}, "volume_per_atom_Å3": {"HSE06": 10.28, "DD-r²SCAN": 10.25, "r²SCAN": 10.33}, "bulk_modulus_GPa": {"HSE06": 233, "DD-r²SCAN": 235, "r²SCAN": 227}, "elastic_constants_in_HSE06_GPa": {"C11": 528, "C12": 115, "C13": 58, "C33": 577, "C44": 171, "C66": 207}, "band_gap_eV": {"HSE06": 3.15, "DD-r²SCAN": 3.51, "r²SCAN": 2.61}, "gap_under_pressure_meV_per_GPa": {"HSE06": 2.4, "DD-r²SCAN": 3.0, "r²SCAN": 2.2, "G₀W₀": 4.4}, "dipole_to_add_per_unit_charge_for_the_conduction_band_in_HSE06_eV": [-2.6, -2.6, 6.7, 0.0, 0.0, 0.0]}, "states": [{"charge": 0, "net_spin_μB": 1, "structure_in_HSE06": {"point_group_within_0.04_Å": "1", "in_words": "One Be has 3 C at 1.81 to 1.84 Å, and lies 0.21 Å from a site of Si, which in the perfect crystal has 4 neighbours at a mean 1.89 Å. One As has 4 C at 1.88 to 1.93 Å, and lies on a site of Si, which in the perfect crystal has 4 neighbours at a mean 1.88 Å. The largest moments, in μB, are 0.45 on C.", "nearest_atoms_Å": ["Be -0.76 0.33 -1.23", "As 0.76 -0.33 1.23", "C -2.29 -0.34 -1.91", "C 0.79 -0.34 -1.90", "C -0.78 0.55 0.60", "C 0.78 -2.15 0.60", "C 2.35 0.55 0.60", "C 0.79 -0.35 3.16", "C -0.75 2.46 -1.96"]}, "Bader_charges_and_volumes_in_HSE06": "Be +1.65 e and 1.9 Å³; As +1.49 e and 10.6 Å³; the perfect host's C -2.87 e and 16.3 Å³; the perfect host's Si +2.87 e and 4.3 Å³", "elastic_dipole_eV": {"HSE06": [2.9, 0.3, 3.0, 0.2, 0.1, -0.1], "DD-r²SCAN": [3.1, 0.9, 3.3, 0.1, 0.1, 0.0], "r²SCAN": [3.1, -0.3, 3.3, 0.2, 0.1, -0.2]}, "relaxation_volume_Å3": {"HSE06": 1.4, "DD-r²SCAN": 1.7, "r²SCAN": 1.4}, "slopes_of_the_formation_energy": {"meV_per_%_of_biaxial_strain": {"(0 0 1)": {"HSE06": -26, "DD-r²SCAN": -34, "r²SCAN": -22}}, "meV_per_%_of_strain_under_uniaxial_stress": {"[1 0 0]": {"HSE06": -26, "DD-r²SCAN": -27, "r²SCAN": -30}, "[1 1 0]": {"HSE06": -2, "DD-r²SCAN": -7, "r²SCAN": 4}, "[0 1 0]": {"HSE06": -3, "DD-r²SCAN": -7, "r²SCAN": 0}}}}, {"charge": -1, "net_spin_μB": 0, "structure_in_HSE06": {"point_group_within_0.1_Å": "1", "in_words": "One Be has 4 C at 1.88 to 1.91 Å, and lies on a site of Si, which in the perfect crystal has 4 neighbours at a mean 1.89 Å. One As has 4 C at 1.87 to 1.94 Å, and lies on a site of Si, which in the perfect crystal has 4 neighbours at a mean 1.89 Å.", "nearest_atoms_Å": ["As -0.75 1.33 -0.01", "Be 0.75 -1.33 0.01", "C 0.78 0.46 -0.64", "C 2.29 -2.19 -0.62", "C -0.80 -2.19 -0.62", "C 0.75 -1.30 1.91", "C -2.35 0.46 -0.64", "C -0.79 1.36 1.93", "C -0.80 3.17 -0.64"]}, "Bader_charges_and_volumes_in_HSE06": "Be +1.65 e and 1.9 Å³; As +1.46 e and 10.9 Å³", "elastic_dipole_eV": {"HSE06": [-0.2, -0.1, 3.8, 0.0, 0.1, 0.0], "DD-r²SCAN": [0.0, 0.1, 4.2, 0.0, 0.1, 0.0], "r²SCAN": [0.0, 0.1, 4.1, 0.0, 0.1, 0.0]}, "relaxation_volume_Å3": {"HSE06": 0.8, "DD-r²SCAN": 1.0, "r²SCAN": 1.0}, "relaxation_volume_with_the_Fermi_level_at_the_conduction_band_Å3": {"HSE06": 0.4, "DD-r²SCAN": 0.5, "r²SCAN": 0.6}, "slopes_of_the_formation_energy": {"meV_per_%_of_biaxial_strain": {"(0 0 1)": {"HSE06": 11, "DD-r²SCAN": 6, "r²SCAN": 7}}, "meV_per_%_of_strain_under_uniaxial_stress": {"[1 0 0], [1 1 0], [0 1 0]": {"HSE06": 4, "DD-r²SCAN": 2, "r²SCAN": 3}}}}], "levels": [{"transition": "(0/-1)", "notes": ["These charges' lowest forms are different centres, on unlike sites, along unlike axes or with their parts exchanged. So this level and its shifts hold only if the defect can move from one to the other."], "above_the_valence_band_eV": {"HSE06": 0.78, "DD-r²SCAN": 0.96, "r²SCAN": 0.49}, "growth_of_its_distance_from_the_valence_band_meV_per_GPa": {"HSE06": -4, "DD-r²SCAN": -4, "r²SCAN": -3}, "growth_of_its_distance_from_the_conduction_band_meV_per_GPa": {"HSE06": 6, "DD-r²SCAN": 7, "r²SCAN": 5}}], "agreement_of_the_methods": "Each of the defect's volumes and slopes has 3 methods. Of the 7 that aren't close to zero, they agree on every sign, and their range is a median 29% of the largest size.", "series_in_HSE06": {"hydrostatic_pressure": {"volume_change_%": [-1.5, 0.0, 1.5], "pressure_GPa": [3.6, 0.0, -3.38], "band_gap_eV": [3.154, 3.146, 3.137], "charge_0": {"change_in_formation_energy_meV": [28, 0, -34], "mean_distance_from_Be_to_its_3_nearest_C_Å": [1.812, 1.822, 1.831], "mean_distance_from_As_to_its_4_nearest_C_Å": [1.904, 1.913, 1.923]}, "charge_-1": {"change_in_formation_energy_meV": [16, 0, -20], "mean_distance_from_Be_to_its_4_nearest_C_Å": [1.879, 1.893, 1.907], "mean_distance_from_As_to_its_4_nearest_C_Å": [1.909, 1.918, 1.928]}, "(0/-1)_between_different_centres_above_the_valence_band_eV": [0.768, 0.78, 0.795]}, "biaxial_strain_on_(0 0 1)": {"strain_%": [-2.0, -1.0, 0.0, 1.0, 2.0], "stress_GPa": [-13.71, -6.58, 0.0, 6.06, 11.62], "volume_change_per_unit_strain": 1.8, "band_gap_eV": [2.986, 3.073, 3.146, 3.145, 3.042], "rise_of_the_valence_top_beyond_its_mean_slope_meV": [14, 3, 0, 62, 158], "charge_0": {"change_in_formation_energy_meV": [5, 14, 0, -37, -96], "mean_distance_from_Be_to_its_3_nearest_C_Å": [1.807, 1.814, 1.822, 1.829, 1.836], "mean_distance_from_As_to_its_4_nearest_C_Å": [1.891, 1.902, 1.913, 1.925, 1.937]}, "charge_-1": {"change_in_formation_energy_meV": [-57, -20, 0, -56, -157], "mean_distance_from_Be_to_its_4_nearest_C_Å": [1.86, 1.877, 1.893, 1.91, 1.927], "mean_distance_from_As_to_its_4_nearest_C_Å": [1.896, 1.907, 1.918, 1.93, 1.941]}, "(0/-1)_between_different_centres_above_the_valence_band_eV": [0.718, 0.746, 0.78, 0.761, 0.719]}, "uniaxial_stress_along_[1 0 0]_unless_another_is_named": {"strain_%": [-1.0, 0.0, 1.0], "stress_GPa": [-5.12, 0.0, 4.87], "volume_change_per_unit_strain": 0.71, "band_gap_eV": [3.04, 3.146, 3.068], "rise_of_the_valence_top_beyond_its_mean_slope_meV": [55, 0, 50], "charge_0": {"direction": ["[1 1 0]", null, "[1 0 0]"], "change_in_formation_energy_meV": [-8, 0, -27], "mean_distance_from_Be_to_its_3_nearest_C_Å": [1.822, 1.822, 1.831], "mean_distance_from_As_to_its_4_nearest_C_Å": [1.909, 1.913, 1.918]}, "charge_-1": {"direction": ["[1 0 0]", null, "[1 1 0]"], "change_in_formation_energy_meV": [-61, 0, -47], "mean_distance_from_Be_to_its_4_nearest_C_Å": [1.887, 1.893, 1.9], "mean_distance_from_As_to_its_4_nearest_C_Å": [1.914, 1.918, 1.923]}, "(0/-1)_between_different_centres_above_the_valence_band_eV": [0.727, 0.78, 0.76]}}, "run_times": ["HSE06 relaxation and search for lower states of the perfect supercell, in the DFT code (400 atoms): 36 s on one H200.", "HSE06 relaxation and search for lower states, in the DFT code, 2 runs (400 atoms): 35 to 50 s each on one H100.", "HSE06 relaxations and searches for lower states under strain of the perfect supercell, in the DFT code, 3 runs (400 atoms): 63 to 113 s each on one H200.", "HSE06 relaxations and searches for lower states under strain of the perfect supercell, in the DFT code (400 atoms): 61 s on one H100.", "HSE06 relaxations and searches for lower states under strain, in the DFT code, 2 runs (400 atoms): 214 to 248 s each on one H100.", "DD-r²SCAN relaxation and search for lower states of the perfect supercell, in the DFT code (400 atoms): 45 s on one H100.", "DD-r²SCAN relaxation and search for lower states, in the DFT code, 2 runs (400 atoms): 48 to 54 s each on one H100.", "r²SCAN relaxation and search for lower states of the perfect supercell, in the DFT code (400 atoms): 122 s on 16 vCPUs (AMD EPYC).", "r²SCAN relaxation and search for lower states, in the DFT code, 2 runs (400 atoms): 163 to 305 s each on 16 vCPUs (Intel Xeon 6975P-C)."]}